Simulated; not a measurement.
{"series": "W clusters on Ag(111)", "what_changes": "the number of atoms", "about": "These values are gathered from the members' own records, and the series may have further members that aren't given here. A pair of members is compared in the methods that have both. The methods disagree on it if two put it in opposite orders, each by more than any stated margin, and it's otherwise too close to tell if one is within that margin. Signs are counted likewise. A percentage is null where the mean size is within the margin. Agreement between methods doesn't show that they're right.", "quantities": [{"quantity": "binding of the last atom, against a lone adatom, in eV", "methods_and_checks": ["Slab DFT in our DFT code, on the lowest flat and heaped clusters that a search with learned potentials and DFT found. Each semilocal method relaxed those, and any hybrid's or VASP's values are single points. A positive binding is a gain. One that breaks or much stretches a bond of the slab counts as reacted, and is used only where no other was found, or where most clusters react. A cluster is heaped if an atom sits on top of others, or stands over 1.2 Å above one and clearly further from the slab, so an upright one counts. Any other is called flat, and can be tilted, puckered or even three-dimensional. Either may be a saddle. This method missed our own marks against measurements. In r²SCAN+rVV10, dimers' binding on metals had a median error of 47% (0.09 eV; always guessing the measured median gives 34%), too strong in 6 of 14, with the right sign in 10 of 11 changes over 0.1 eV. Lone atoms' binding, nearly all on metals, had a median error of 26% (0.53 eV; always guessing the measured median gives 15%), too strong in 21 of 26, with the right sign in 48 of 62 changes over 0.1 eV. Whether the flat cluster of six is the lower gave the observed wetting in 50 of 59 pairs, and wrongly said 'wets' in 9 and 'does not wet' in 0, while guessing that metals alone are wetted gets 50. No nitride, silica or passivated face was among these. The search can miss a form's lowest cluster, and the slab, its mesh or a sheet's cell can be too small. A search of twice the effort from another seed, on 25 random pairs whose surface mostly stays intact, ended over 0.1 eV lower for 8 of 129 structures and as much higher for 1 (by at most 1.2 eV, or 11% of that one's binding against free atoms). It found 6 forms that the first hadn't, and missed 3. With a denser mesh (and a metal one layer thicker) or a wider sheet, the binding per atom of 12 clusters of four against free atoms moved by at most 0.09 eV (2%). Heaped less flat moved by at most 0.11 eV (10% of its mean size), but for one case whose new search missed the lowest heap, by 2.0 eV."], "members": [{"member": "2 atoms", "r²SCAN+rVV10": 3.16, "RPBE": 3.5, "PBEsol": 4.25}, {"member": "3 atoms", "note": "A reacted structure lies 1.2 eV lower in r²SCAN+rVV10. Its own record lists doubts.", "r²SCAN+rVV10": 4.03, "RPBE": 4.07, "PBEsol": 4.61}, {"member": "4 atoms", "note": "Its own record lists doubts.", "r²SCAN+rVV10": 3.36, "RPBE": 3.47, "PBEsol": 3.88}, {"member": "5 atoms", "note": "A reacted structure lies 2.3 eV lower in r²SCAN+rVV10. Its own record lists doubts.", "r²SCAN+rVV10": 4.07, "RPBE": 4.22, "PBEsol": 4.53}, {"member": "6 atoms", "note": "A reacted structure lies 1.7 eV lower in r²SCAN+rVV10. Its own record lists doubts.", "r²SCAN+rVV10": 3.62, "RPBE": 3.84, "PBEsol": 4.23}], "agreement": {"margin": 0.05, "all methods": {"on_each_member's_sign": {"agree": 5, "disagree": 0}, "on_each_pair's_order": {"agree": 7, "disagree": 2, "too_close_to_tell": 1}}, "RPBE against r²SCAN+rVV10": {"on_each_member's_sign": {"agree": 5, "disagree": 0}, "on_each_pair's_order": {"agree": 8, "disagree": 0, "too_close_to_tell": 2}, "mean_difference": 0.172, "mean_absolute_difference_as_percent_of_the_mean_size": 4.7, "mean_absolute_difference_in_changes_between_members_as_percent_of_their_mean_size": 28.5}, "PBEsol against r²SCAN+rVV10": {"on_each_member's_sign": {"agree": 5, "disagree": 0}, "on_each_pair's_order": {"agree": 7, "disagree": 1, "too_close_to_tell": 2}, "mean_difference": 0.652, "mean_absolute_difference_as_percent_of_the_mean_size": 17.9, "mean_absolute_difference_in_changes_between_members_as_percent_of_their_mean_size": 54.2}}}, {"quantity": "energy per atom over the bulk metal, in eV", "methods_and_checks": ["Slab DFT in our DFT code, on the lowest flat and heaped clusters that a search with learned potentials and DFT found. Each semilocal method relaxed those, and any hybrid's or VASP's values are single points. A positive binding is a gain. One that breaks or much stretches a bond of the slab counts as reacted, and is used only where no other was found, or where most clusters react. A cluster is heaped if an atom sits on top of others, or stands over 1.2 Å above one and clearly further from the slab, so an upright one counts. Any other is called flat, and can be tilted, puckered or even three-dimensional. Either may be a saddle. This method missed our own marks against measurements. In r²SCAN+rVV10, dimers' binding on metals had a median error of 47% (0.09 eV; always guessing the measured median gives 34%), too strong in 6 of 14, with the right sign in 10 of 11 changes over 0.1 eV. Lone atoms' binding, nearly all on metals, had a median error of 26% (0.53 eV; always guessing the measured median gives 15%), too strong in 21 of 26, with the right sign in 48 of 62 changes over 0.1 eV. Whether the flat cluster of six is the lower gave the observed wetting in 50 of 59 pairs, and wrongly said 'wets' in 9 and 'does not wet' in 0, while guessing that metals alone are wetted gets 50. No nitride, silica or passivated face was among these. The search can miss a form's lowest cluster, and the slab, its mesh or a sheet's cell can be too small. A search of twice the effort from another seed, on 25 random pairs whose surface mostly stays intact, ended over 0.1 eV lower for 8 of 129 structures and as much higher for 1 (by at most 1.2 eV, or 11% of that one's binding against free atoms). It found 6 forms that the first hadn't, and missed 3. With a denser mesh (and a metal one layer thicker) or a wider sheet, the binding per atom of 12 clusters of four against free atoms moved by at most 0.09 eV (2%). Heaped less flat moved by at most 0.11 eV (10% of its mean size), but for one case whose new search missed the lowest heap, by 2.0 eV."], "members": [{"member": "2 atoms", "r²SCAN+rVV10": 4.42, "RPBE": 4.05, "PBEsol": 4.27}, {"member": "3 atoms", "note": "A reacted structure lies 1.2 eV lower in r²SCAN+rVV10. Its own record lists doubts.", "r²SCAN+rVV10": 3.61, "RPBE": 3.28, "PBEsol": 3.45}, {"member": "4 atoms", "note": "Its own record lists doubts.", "r²SCAN+rVV10": 3.37, "RPBE": 3.04, "PBEsol": 3.21}, {"member": "5 atoms", "note": "A reacted structure lies 2.3 eV lower in r²SCAN+rVV10. Its own record lists doubts.", "r²SCAN+rVV10": 3.08, "RPBE": 2.75, "PBEsol": 2.94}, {"member": "6 atoms", "note": "A reacted structure lies 1.7 eV lower in r²SCAN+rVV10. Its own record lists doubts.", "r²SCAN+rVV10": 2.97, "RPBE": 2.62, "PBEsol": 2.81}], "agreement": {"margin": 0.04, "all methods": {"on_each_member's_sign": {"agree": 5, "disagree": 0}, "on_each_pair's_order": {"agree": 10, "disagree": 0}}, "RPBE against r²SCAN+rVV10": {"on_each_member's_sign": {"agree": 5, "disagree": 0}, "on_each_pair's_order": {"agree": 10, "disagree": 0}, "mean_difference": -0.342, "mean_absolute_difference_as_percent_of_the_mean_size": 9.8, "mean_absolute_difference_in_changes_between_members_as_percent_of_their_mean_size": 2.9}, "PBEsol against r²SCAN+rVV10": {"on_each_member's_sign": {"agree": 5, "disagree": 0}, "on_each_pair's_order": {"agree": 10, "disagree": 0}, "mean_difference": -0.154, "mean_absolute_difference_as_percent_of_the_mean_size": 4.4, "mean_absolute_difference_in_changes_between_members_as_percent_of_their_mean_size": 1.5}}}, {"quantity": "heaped less flat, for the whole cluster (positive if flat is lower), in eV", "methods_and_checks": ["Slab DFT in our DFT code, on the lowest flat and heaped clusters that a search with learned potentials and DFT found. Each semilocal method relaxed those, and any hybrid's or VASP's values are single points. A positive binding is a gain. One that breaks or much stretches a bond of the slab counts as reacted, and is used only where no other was found, or where most clusters react. A cluster is heaped if an atom sits on top of others, or stands over 1.2 Å above one and clearly further from the slab, so an upright one counts. Any other is called flat, and can be tilted, puckered or even three-dimensional. Either may be a saddle. This method missed our own marks against measurements. In r²SCAN+rVV10, dimers' binding on metals had a median error of 47% (0.09 eV; always guessing the measured median gives 34%), too strong in 6 of 14, with the right sign in 10 of 11 changes over 0.1 eV. Lone atoms' binding, nearly all on metals, had a median error of 26% (0.53 eV; always guessing the measured median gives 15%), too strong in 21 of 26, with the right sign in 48 of 62 changes over 0.1 eV. Whether the flat cluster of six is the lower gave the observed wetting in 50 of 59 pairs, and wrongly said 'wets' in 9 and 'does not wet' in 0, while guessing that metals alone are wetted gets 50. No nitride, silica or passivated face was among these. The search can miss a form's lowest cluster, and the slab, its mesh or a sheet's cell can be too small. A search of twice the effort from another seed, on 25 random pairs whose surface mostly stays intact, ended over 0.1 eV lower for 8 of 129 structures and as much higher for 1 (by at most 1.2 eV, or 11% of that one's binding against free atoms). It found 6 forms that the first hadn't, and missed 3. With a denser mesh (and a metal one layer thicker) or a wider sheet, the binding per atom of 12 clusters of four against free atoms moved by at most 0.09 eV (2%). Heaped less flat moved by at most 0.11 eV (10% of its mean size), but for one case whose new search missed the lowest heap, by 2.0 eV."], "members": [{"member": "4 atoms", "note": "Its own record lists doubts.", "r²SCAN+rVV10": 0.23, "RPBE": -0.13, "PBEsol": 0.27}, {"member": "5 atoms", "note": "A reacted structure lies 2.3 eV lower in r²SCAN+rVV10. Its own record lists doubts.", "r²SCAN+rVV10": -1.58, "RPBE": -1.72, "PBEsol": -1.41}, {"member": "6 atoms", "note": "A reacted structure lies 1.7 eV lower in r²SCAN+rVV10. Its own record lists doubts.", "r²SCAN+rVV10": -1.06, "RPBE": -1.41, "PBEsol": -0.95}], "agreement": {"margin": 0.05, "all methods": {"on_each_member's_sign": {"agree": 2, "disagree": 1}, "on_each_pair's_order": {"agree": 3, "disagree": 0}}, "RPBE against r²SCAN+rVV10": {"on_each_member's_sign": {"agree": 2, "disagree": 1}, "on_each_pair's_order": {"agree": 3, "disagree": 0}, "mean_difference": -0.283, "mean_absolute_difference_as_percent_of_the_mean_size": 29.6, "mean_absolute_difference_in_changes_between_members_as_percent_of_their_mean_size": 12.2}, "PBEsol against r²SCAN+rVV10": {"on_each_member's_sign": {"agree": 3, "disagree": 0}, "on_each_pair's_order": {"agree": 3, "disagree": 0}, "mean_difference": 0.107, "mean_absolute_difference_as_percent_of_the_mean_size": 11.1, "mean_absolute_difference_in_changes_between_members_as_percent_of_their_mean_size": 7.2}}}]}